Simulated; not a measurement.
{"series": "OH replaced by X (4.1 per nm², or 2/3 for each (1×1) cell of the unreconstructed face), on GaN(10-10), with one OH on each top Ga and one H on each top N", "what_changes": "the halogen X", "about": "These values are gathered from the members' own records, and the series may have further members that aren't given here. A pair of members is compared in the methods that have both. The methods disagree on it if two put it in opposite orders, each by more than any stated margin, and it's otherwise too close to tell if one is within that margin. Signs are counted likewise. A percentage is null where the mean size is within the margin. Agreement between methods doesn't show that they're right.", "quantities": [{"quantity": "the mean energy of OH(surface) + HX(g) → X(surface) + H₂O(g), in eV", "methods_and_checks": ["r²SCAN+rVV10, on the lowest structures that a search on learned potentials and DFT's relaxations found. A mean or a change counts from the starting surface. RPBE, rev-vdW-DF2 and HSE06 are single points on the r²SCAN+rVV10 structures and lattice, and of those only rev-vdW-DF2 has dispersion. The cell keeps the untreated lattice, so a modified layer can be strained. Energies have no zero-point, thermal or spin–orbit terms, and none is a barrier. These values haven't been checked against measurements."], "members": [{"member": "F", "note": "The added atoms lie on the surface, and break none of its back bonds.", "r²SCAN+rVV10": -0.26, "RPBE": -0.33, "rev-vdW-DF2": -0.23, "HSE06": -0.28}, {"member": "Cl", "note": "The added atoms lie on the surface, and break none of its back bonds.", "r²SCAN+rVV10": -0.5, "RPBE": -0.39, "rev-vdW-DF2": -0.47, "HSE06": -0.48}, {"member": "Br", "note": "The added atoms lie on the surface, and break none of its back bonds.", "r²SCAN+rVV10": -0.55, "RPBE": -0.39, "rev-vdW-DF2": -0.51, "HSE06": -0.51}], "agreement": {"margin": 0.03, "all methods": {"on_each_member's_sign": {"agree": 3, "disagree": 0}, "on_each_pair's_order": {"agree": 2, "disagree": 0, "too_close_to_tell": 1}}, "RPBE against r²SCAN+rVV10": {"on_each_member's_sign": {"agree": 3, "disagree": 0}, "on_each_pair's_order": {"agree": 2, "disagree": 0, "too_close_to_tell": 1}, "mean_difference": 0.0667, "mean_absolute_difference_as_percent_of_the_mean_size": 26.0, "mean_absolute_difference_in_changes_between_members_as_percent_of_their_mean_size": 79.3}, "rev-vdW-DF2 against r²SCAN+rVV10": {"on_each_member's_sign": {"agree": 3, "disagree": 0}, "on_each_pair's_order": {"agree": 3, "disagree": 0}, "mean_difference": 0.0333, "mean_absolute_difference_as_percent_of_the_mean_size": 7.6, "mean_absolute_difference_in_changes_between_members_as_percent_of_their_mean_size": 3.4}, "HSE06 against r²SCAN+rVV10": {"on_each_member's_sign": {"agree": 3, "disagree": 0}, "on_each_pair's_order": {"agree": 2, "disagree": 0, "too_close_to_tell": 1}, "mean_difference": 0.0133, "mean_absolute_difference_as_percent_of_the_mean_size": 6.1, "mean_absolute_difference_in_changes_between_members_as_percent_of_their_mean_size": 20.7}}}, {"quantity": "the rise of the vacuum level over the slab's inside, in eV", "methods_and_checks": ["r²SCAN+rVV10, on the lowest structures that a search on learned potentials and DFT's relaxations found. A mean or a change counts from the starting surface. RPBE, rev-vdW-DF2 and HSE06 are single points on the r²SCAN+rVV10 structures and lattice, and of those only rev-vdW-DF2 has dispersion. The cell keeps the untreated lattice, so a modified layer can be strained. Energies have no zero-point, thermal or spin–orbit terms, and none is a barrier. These values haven't been checked against measurements."], "members": [{"member": "F", "r²SCAN+rVV10": 1.02, "RPBE": 0.98, "rev-vdW-DF2": 0.99, "HSE06": 1.04}, {"member": "Cl", "r²SCAN+rVV10": 0.94, "RPBE": 0.92, "rev-vdW-DF2": 0.89, "HSE06": 0.94}, {"member": "Br", "r²SCAN+rVV10": 0.8, "RPBE": 0.75, "rev-vdW-DF2": 0.73, "HSE06": 0.78}], "agreement": {"margin": 0.03, "all methods": {"on_each_member's_sign": {"agree": 3, "disagree": 0}, "on_each_pair's_order": {"agree": 3, "disagree": 0}}, "RPBE against r²SCAN+rVV10": {"on_each_member's_sign": {"agree": 3, "disagree": 0}, "on_each_pair's_order": {"agree": 3, "disagree": 0}, "mean_difference": -0.0367, "mean_absolute_difference_as_percent_of_the_mean_size": 4.0, "mean_absolute_difference_in_changes_between_members_as_percent_of_their_mean_size": 13.6}, "rev-vdW-DF2 against r²SCAN+rVV10": {"on_each_member's_sign": {"agree": 3, "disagree": 0}, "on_each_pair's_order": {"agree": 3, "disagree": 0}, "mean_difference": -0.05, "mean_absolute_difference_as_percent_of_the_mean_size": 5.4, "mean_absolute_difference_in_changes_between_members_as_percent_of_their_mean_size": 18.2}, "HSE06 against r²SCAN+rVV10": {"on_each_member's_sign": {"agree": 3, "disagree": 0}, "on_each_pair's_order": {"agree": 3, "disagree": 0}, "mean_difference": 0.0, "mean_absolute_difference_as_percent_of_the_mean_size": 1.4, "mean_absolute_difference_in_changes_between_members_as_percent_of_their_mean_size": 18.2}}}, {"quantity": "the energy to take off GaX₃(g), in eV", "methods_and_checks": ["r²SCAN+rVV10. Each value is one local removal from the lowest structure that a search found, with ligands from within 5 Å. What stays behind was only relaxed, so a value is an upper bound, and can jump by several eV between members with the atom that was within reach and how well its hole heals. All the methods share those structures, so their agreement doesn't make such a jump a trend in etching. None has been checked against a measurement. RPBE, rev-vdW-DF2 and HSE06 are single points on the r²SCAN+rVV10 structures and lattice, and of those only rev-vdW-DF2 has dispersion. The cell keeps the untreated lattice, so a modified layer can be strained. Energies have no zero-point, thermal or spin–orbit terms, and none is a barrier."], "members": [{"member": "F", "note": "Bonds cut: 3 Ga–N and 2 Ga–F. It had 1 of its 3 ligands, and took 2 from other atoms.", "r²SCAN+rVV10": 6.99, "RPBE": 5.1, "rev-vdW-DF2": 6.29, "HSE06": 6.25}, {"member": "Cl", "note": "Bonds cut: 3 Ga–N and 2 Ga–Cl. It had 1 of its 3 ligands, and took 2 from other atoms.", "r²SCAN+rVV10": 6.44, "RPBE": 4.05, "rev-vdW-DF2": 5.8, "HSE06": 5.46}, {"member": "Br", "note": "Bonds cut: 3 Ga–N and 2 Ga–Br. It had 1 of its 3 ligands, and took 2 from other atoms.", "r²SCAN+rVV10": 6.55, "RPBE": 4.06, "rev-vdW-DF2": 5.95, "HSE06": 5.49}], "agreement": {"margin": 0.03, "all methods": {"on_each_member's_sign": {"agree": 3, "disagree": 0}, "on_each_pair's_order": {"agree": 2, "disagree": 0, "too_close_to_tell": 1}}, "RPBE against r²SCAN+rVV10": {"on_each_member's_sign": {"agree": 3, "disagree": 0}, "on_each_pair's_order": {"agree": 2, "disagree": 0, "too_close_to_tell": 1}, "mean_difference": -2.26, "mean_absolute_difference_as_percent_of_the_mean_size": 33.9, "mean_absolute_difference_in_changes_between_members_as_percent_of_their_mean_size": 109.1}, "rev-vdW-DF2 against r²SCAN+rVV10": {"on_each_member's_sign": {"agree": 3, "disagree": 0}, "on_each_pair's_order": {"agree": 3, "disagree": 0}, "mean_difference": -0.647, "mean_absolute_difference_as_percent_of_the_mean_size": 9.7, "mean_absolute_difference_in_changes_between_members_as_percent_of_their_mean_size": 18.2}, "HSE06 against r²SCAN+rVV10": {"on_each_member's_sign": {"agree": 3, "disagree": 0}, "on_each_pair's_order": {"agree": 2, "disagree": 0, "too_close_to_tell": 1}, "mean_difference": -0.927, "mean_absolute_difference_as_percent_of_the_mean_size": 13.9, "mean_absolute_difference_in_changes_between_members_as_percent_of_their_mean_size": 58.2}}}]}